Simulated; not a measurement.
{"formula": "Ba8P5At", "space_group": "I-4", "property": "effective masses", "method": {"name": "r²SCAN+rVV10 without spin–orbit coupling or phonons, as the bare bands' conductivity masses, averaged over each edge's carriers at 300 K", "program": "The DFT code and BoltzTraP2 26.3.1", "known_error": "In our tests against HSE06 with spin–orbit coupling, r²SCAN's mean masses were 8% off for the electrons of 12 semiconductors and 13% off for the holes of nine, which were mostly too light."}, "notes": ["A carrier's mass is the harmonic mean over directions.", "The distance to the next band is the least at one k-point, among the states within 0.1 eV of the edge.", "Spin–orbit coupling on its heavy atoms can change the masses markedly.", "The remaining notes are on the crystal's structure and ground state.", "Nearly all the compounds of At from which the hull is built are copies of like elements' compounds, so a missing competing phase is likelier than usual.", "Spin–orbit coupling, left out unless a result names it, is strong in At. In our r²SCAN tests it raised four astatides' formation energies by 0.2 eV per At atom, lowered KAtF₄'s by as much, and narrowed the astatides' gaps by up to 0.9 eV.", "The gap in r²SCAN+rVV10 is typically 20 to 30% too narrow, by our tests."], "structure": {"cell": {"a": 9.927, "c": 9.82}, "sites": [["Ba", "8g", 0.0635, 0.3056, 0.9314], ["Ba", "8g", 0.0836, 0.1598, 0.3129], ["P", "2a", 0, 0, 0], ["P", "8g", 0.1346, 0.2437, 0.6238], ["At", "2c", 0, 0.5, 0.25]], "relaxed_in": "r²SCAN+rVV10", "starting_structure": "a guess, made by putting other elements into another crystal's structure, with its cell estimated from like compounds, by learned potentials and a fit to DFT's volumes"}, "values": {"electron_mass_mₑ": 0.59, "electron_masses_by_direction_mₑ": {"in the ab plane": 1.1, "along c": 0.3}, "electron_density_of_states_mass_mₑ": 0.67, "effective_density_of_conduction_states_at_300_K_per_cm3": 1.4e+19, "conduction_bottom_at": "Γ", "distance_to_the_next_conduction_band_eV": 0.07, "hole_mass_mₑ": 1.0, "hole_masses_by_direction_mₑ": {"in the ab plane": 1.6, "along c": 0.58}, "hole_density_of_states_mass_mₑ": 0.99, "effective_density_of_valence_states_at_300_K_per_cm3": 2.5e+19, "valence_top_at": "Γ", "distance_to_the_next_valence_band_eV": 0.01}, "ground_state": {"method": "r²SCAN+rVV10", "program": "dft", "energy_above_hull_meV_per_atom": 0, "magnetic_order": "none"}, "run_times": {"this_property": ["r²SCAN+rVV10 single point with band energies, 6 runs (14 atoms, 3×3×3 k-mesh): from 34 s (bands at 20 k-points) to 3.0 min (bands at 320 k-points) on 16 vCPUs (Intel Xeon), summing to 9.9 min.", "BoltzTraP2, band interpolation and Boltzmann transport (14 atoms, 8 bands, 437 irreducible k-points): 10 s on 4 vCPUs (Intel Xeon).", "Together these used 2.6 vCPU-hours."]}}